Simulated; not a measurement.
{"title": "N dissolved in TiC, between its sites and at its vacancies", "series": ["Light impurities in TiC, at C vacancies", "Light impurities in TiC, at Ti vacancies", "Light impurities in TiC, between the sites", "N in conducting carbides, at vacancies", "N in conducting carbides, between the sites"], "method": "Plane-wave PAW DFT in VASP 6.6.1, in a neutral periodic cell of the ideal crystal, of fixed size, with no spin–orbit coupling. The supercells have no spin, though PBEsol tested the guest's main structures for a moment. The learned potentials PET-OMat-S 1.0 and PET-MAD-S 1.6 proposed structures and shaped the optimiser's steps, and give none of the values. r²SCAN relaxed them with quicker settings: a coarse 2×2×2 k-mesh, a smearing of 0.2 eV, a cutoff of 400 eV, and softer PAW datasets, some with fewer semicore shells. Those also gave the guest's force constants, by central differences with the host held still. Its final energies are single points at 500 eV, with the recommended or harder datasets, on a 5×5×5 mesh in the coarse mesh's density (Harris's energy), extrapolated from a smearing of 0.1 eV to none. For those each structure was given any symmetry that it had within 0.1 Å, and stretched to those datasets' lattice, which was relaxed at 800 eV. r²SCAN+rVV10, PBEsol and RPBE gave single points at those structures on the coarse mesh, stretched to each one's own lattice (for r²SCAN+rVV10 only to first order, by the pressure), and take r²SCAN's correction for the mesh and its force constants. Each relaxed its own gases and elements.", "search": "Each potential relaxed the guest from starts all over the crystal and within 2.8 Å of each vacancy, and shook the lowest forms. Forms with a neighbour of another element in the vacancy, and the guest at that neighbour's site, were also sought. r²SCAN screened the unlike low ones by single points, and relaxed the likeliest. A lower form can be missed, and the guest meets no other defect or guest. Twenty random cases were searched again, harder and from another seed but with the same potentials. They gave no lower interstitial, and one trap that was 0.04 eV lower. ", "definitions": "A solution energy is that of putting one guest atom in the crystal, in the lowest form found, and is positive where that costs energy. It's static unless it has the zero-point energies, of the guest and the gas alone. At a vacancy the guest may take the empty site or lie beside it, and the removed atom joins its own pure element (diamond; hexagonal close-packed Ti), so those energies are lower in a crystal that is poor in that element, and the sites are not for one equilibrium. A binding energy is that gained when an interstitial guest meets a vacancy that is already there. A solubility is the guests per host atom in equilibrium with 1 bar of each named gas, for an ideal gas and guests that don't meet. Above about −2 it only says how far the guest's activity must fall for the solution to be dilute, and any compound that the guest forms with the host would cap it. Values at a temperature count the guest's own harmonic vibrations and its equivalent places, but not the host's vibrations, expansion, melting or changes of phase, which can be worth a decade or two. A relaxation volume is the defect's swelling of the crystal at a fixed shape: the rise in the cell's pressure times its volume, over the bulk modulus for an even scaling of the perfect crystal. A free crystal's can differ much where the crystal is anisotropic or its atoms shift under pressure, and a small one even in sign. The strain energy is roughly what the even swelling would release, and hasn't been taken off.", "known_errors": "We found no sound measurement for this sort of guest and host, so these values are unchecked. In tests, a still finer mesh moved solution and binding energies by up to 0.07 eV (6%) in eight cases, harder datasets at 600 eV by up to 0.04 eV (1%) in six, and a self-consistent density moved five solution energies by up to 0.03 eV (1%). Seventeen metals' vacancies were within 3% of a second program's. The fine mesh's own correction can be 0.6 eV (20 to 60%), so the other methods, which borrow it, aren't wholly independent. The cell's size wasn't tested. Relaxation volumes come from the coarse mesh, and were up to 12% off for five interstitials, and probably about 20% for copper's vacancy, though one doubtful test gave 50%.", "doubts": ["Some of these results are doubtful; see the notes after them."], "host": {"name": "TiC", "structure": "rock salt", "space_group": "Fm-3m (225)", "r²SCAN lattice constants, Å": [4.333, 4.333, 4.333], "r²SCAN bulk modulus, under a uniform stretch with no relaxation, GPa": 262, "supercell": "128 sites, about 12 Å or more from their images", "formation energy, eV per atom": {"r²SCAN": -1.03, "r²SCAN+rVV10": -1.05, "PBEsol": -0.92, "RPBE": -0.87}, "r²SCAN mean Bader charges, e": {"Ti": 1.76, "C": -1.76}}, "forms": {"as an interstitial": {"solution energy, eV": {"from N₂ gas": {"static": {"r²SCAN": 1.13, "r²SCAN+rVV10": 1.02, "PBEsol": 0.69, "RPBE": 1.41}, "with zero-point energies": {"r²SCAN": 1.15, "r²SCAN+rVV10": 1.04, "PBEsol": 0.72, "RPBE": 1.44}}, "from NH₃, leaving H₂": {"static": {"r²SCAN": 2.12, "r²SCAN+rVV10": 2.02, "PBEsol": 1.92, "RPBE": 2.23}, "with zero-point energies": {"r²SCAN": 1.7, "r²SCAN+rVV10": 1.6, "PBEsol": 1.51, "RPBE": 1.82}}}, "agreement": "r²SCAN, r²SCAN+rVV10, PBEsol and RPBE put the static solution energy from N₂ gas from 0.69 to 1.41 eV, a spread of 64% of r²SCAN's value.", "log₁₀ of the solubility in this form": {"under N₂": {"100 °C": {"r²SCAN": -18.7, "r²SCAN+rVV10": -17.2, "PBEsol": -12.8, "RPBE": -22.5}, "400 °C": {"r²SCAN": -11.9, "r²SCAN+rVV10": -11.1, "PBEsol": -8.6, "RPBE": -14.0}, "800 °C": {"r²SCAN": -8.6, "r²SCAN+rVV10": -8.1, "PBEsol": -6.6, "RPBE": -10.0}}, "under NH₃ and H₂": {"100 °C": {"r²SCAN": -21.9, "r²SCAN+rVV10": -20.6, "PBEsol": -19.4, "RPBE": -23.6}, "400 °C": {"r²SCAN": -11.1, "r²SCAN+rVV10": -10.4, "PBEsol": -9.7, "RPBE": -12.1}, "800 °C": {"r²SCAN": -5.9, "r²SCAN+rVV10": -5.4, "PBEsol": -5.0, "RPBE": -6.5}}}, "r²SCAN's lowest form": {"form": "The guest is on a site of C, 0.1 Å from its centre. An atom of C (3.3 Å from the guest) lies off the sites, or shares one.", "guest's nearest atoms' distances, Å": {"Ti": [1.97, 2.1, 2.2, 2.2, 2.21, 2.21]}, "guest's Bader charge, e": -1.69, "guest's Bader volume, Å³": 11.3, "quanta of the guest's vibrations, meV": [59, 60, 80], "relaxation volume, Å³": 5.3, "strain energy of the fixed cell, eV": 0.02, "atoms around the guest (x y z from it, Å)": "Ti -0.23 1.95 -0.23; Ti 0.03 -2.10 0.03; Ti 0.04 0.06 2.20; Ti 2.20 0.06 0.04; Ti -2.21 0.02 0.02; Ti 0.02 0.02 -2.21; C 0.03 -2.09 -2.13; C -2.13 -2.09 0.03; C 2.20 -2.06 0.04; C 0.04 -2.06 2.20; C -2.15 0.06 -2.15; C 2.19 0.09 -2.12; C -2.12 0.09 2.19; C 0.12 2.33 2.00; C 2.00 2.33 0.12; C 2.20 0.09 2.20; C -2.21 2.21 0.00; C 0.00 2.21 -2.21; C 0.87 3.10 0.87"}, "other low forms": [{"static energy over that form, eV": {"r²SCAN": 0.17, "r²SCAN+rVV10": 0.18, "PBEsol": 0.23, "RPBE": 0.18}, "in r²SCAN": {"form": "The guest is on a site of C, 0.17 Å from its centre. An atom of C (2.5 Å from the guest) lies off the sites, or shares one.", "guest's nearest atoms' distances, Å": {"Ti": [2.08, 2.08, 2.08, 2.28, 2.28, 2.28], "C": [2.47]}, "guest's Bader charge, e": -1.64, "guest's Bader volume, Å³": 11.2, "quanta of the guest's vibrations, meV": [62, 62, 68], "relaxation volume, Å³": 5.7, "strain energy of the fixed cell, eV": 0.02, "atoms around the guest (x y z from it, Å)": "Ti -0.07 -0.07 -2.08; Ti -0.07 2.08 0.07; Ti 2.08 -0.07 0.07; Ti -2.28 0.00 0.00; Ti 0.00 -2.28 0.00; Ti 0.00 0.00 2.28; C -1.43 -1.43 1.43; C 2.08 2.08 0.09; C 2.08 -0.09 -2.08; C -0.09 2.08 -2.08; C -0.09 2.08 2.26; C -0.09 -2.26 -2.08; C 2.08 -0.09 2.26; C 2.08 -2.26 0.09; C -2.26 -0.09 -2.08; C -2.26 2.08 0.09; C -2.17 -2.17 0.29; C -2.17 -0.29 2.17; C -0.29 -2.17 2.17"}}]}, "at the C vacancy": {"lone vacancy's formation energy, eV": {"r²SCAN": 0.85, "r²SCAN+rVV10": 0.93, "PBEsol": 0.69, "RPBE": 0.52}, "solution energy, with the making of the vacancy, eV": {"from N₂ gas": {"static": {"r²SCAN": -2.22, "r²SCAN+rVV10": -2.37, "PBEsol": -2.35, "RPBE": -1.64}, "with zero-point energies": {"r²SCAN": -2.2, "r²SCAN+rVV10": -2.35, "PBEsol": -2.33, "RPBE": -1.62}}, "from NH₃, leaving H₂": {"static": {"r²SCAN": -1.23, "r²SCAN+rVV10": -1.37, "PBEsol": -1.12, "RPBE": -0.82}, "with zero-point energies": {"r²SCAN": -1.66, "r²SCAN+rVV10": -1.79, "PBEsol": -1.53, "RPBE": -1.23}}}, "binding energy, eV": {"static": {"r²SCAN": 4.2, "r²SCAN+rVV10": 4.32, "PBEsol": 3.73, "RPBE": 3.57}, "with zero-point energies": {"r²SCAN": 4.21, "r²SCAN+rVV10": 4.32, "PBEsol": 3.73, "RPBE": 3.58}}, "agreement": "r²SCAN, r²SCAN+rVV10, PBEsol and RPBE put the static binding energy from 3.57 to 4.32 eV, a spread of 18% of r²SCAN's value.", "log₁₀ of the vacancies per host atom that would trap half of the guests": {"100 °C": {"r²SCAN": -55.8, "r²SCAN+rVV10": -57.3, "PBEsol": -49.3, "RPBE": -47.2}, "400 °C": {"r²SCAN": -30.4, "r²SCAN+rVV10": -31.3, "PBEsol": -26.9, "RPBE": -25.7}, "800 °C": {"r²SCAN": -18.7, "r²SCAN+rVV10": -19.2, "PBEsol": -16.4, "RPBE": -15.7}}, "in r²SCAN": {"form": "The guest is on a site of C, 0.0 Å from its centre.", "guest's nearest atoms' distances, Å": {"Ti": [2.16, 2.16, 2.16, 2.16, 2.16, 2.16]}, "guest's Bader charge, e": -1.69, "guest's Bader volume, Å³": 11.6, "quanta of the guest's vibrations, meV": [64, 64, 64], "relaxation volume, Å³": -1.7, "strain energy of the fixed cell, eV": 0.0, "atoms around the guest (x y z from it, Å)": "Ti -2.16 0.00 0.00; Ti 0.00 -2.16 0.00; Ti 0.00 0.00 2.16; Ti 0.00 0.00 -2.16; Ti 0.00 2.16 0.00; Ti 2.16 0.00 0.00; C 0.00 2.16 2.16; C 0.00 -2.16 -2.16; C 2.16 0.00 2.16; C 2.16 -2.16 0.00; C -2.16 0.00 -2.16; C -2.16 2.16 0.00; C 2.16 2.16 0.00; C 2.16 0.00 -2.16; C 0.00 2.16 -2.16; C -2.16 -2.16 0.00; C -2.16 0.00 2.16; C 0.00 -2.16 2.16"}}, "at the Ti vacancy": {"lone vacancy's formation energy, eV": {"r²SCAN": 6.5, "r²SCAN+rVV10": 6.71, "PBEsol": 5.8, "RPBE": 5.32}, "solution energy, with the making of the vacancy, eV": {"from N₂ gas": {"static": {"r²SCAN": 4.21, "r²SCAN+rVV10": 4.21, "PBEsol": 3.63, "RPBE": 3.93}, "with zero-point energies": {"r²SCAN": 4.23, "r²SCAN+rVV10": 4.23, "PBEsol": 3.65, "RPBE": 3.95}}, "from NH₃, leaving H₂": {"static": {"r²SCAN": 5.2, "r²SCAN+rVV10": 5.2, "PBEsol": 4.86, "RPBE": 4.75}, "with zero-point energies": {"r²SCAN": 4.78, "r²SCAN+rVV10": 4.78, "PBEsol": 4.45, "RPBE": 4.34}}}, "binding energy, eV": {"static": {"r²SCAN": 3.42, "r²SCAN+rVV10": 3.52, "PBEsol": 2.86, "RPBE": 2.81}, "with zero-point energies": {"r²SCAN": 3.42, "r²SCAN+rVV10": 3.52, "PBEsol": 2.86, "RPBE": 2.81}}, "agreement": "r²SCAN, r²SCAN+rVV10, PBEsol and RPBE put the static binding energy from 2.81 to 3.52 eV, a spread of 21% of r²SCAN's value.", "log₁₀ of the vacancies per host atom that would trap half of the guests": {"100 °C": {"r²SCAN": -45.4, "r²SCAN+rVV10": -46.8, "PBEsol": -37.9, "RPBE": -37.2}, "400 °C": {"r²SCAN": -24.8, "r²SCAN+rVV10": -25.6, "PBEsol": -20.6, "RPBE": -20.2}, "800 °C": {"r²SCAN": -15.3, "r²SCAN+rVV10": -15.8, "PBEsol": -12.7, "RPBE": -12.4}}, "the lone vacancy, in r²SCAN": "Its lowest form found isn't the plain one. Sites with no atom of their own within 0.7 Å: Ti (0.0 Å from the emptied site), C (2.2 Å from the emptied site), C (2.2 Å from the emptied site). An atom of C (0.8 Å from the emptied site) lies off the sites, or shares one. An atom of C (0.8 Å from the emptied site) lies off the sites, or shares one.", "in r²SCAN": {"form": "The guest is on a site of C, 0.17 Å from its centre. Sites with no atom of their own within 0.7 Å: Ti (2.3 Å from the guest), C (4.5 Å from the guest). An atom of C (2.7 Å from the guest) lies off the sites, or shares one. An atom of C (2.7 Å from the guest) lies off the sites, or shares one.", "guest's nearest atoms' distances, Å": {"Ti": [2.04, 2.12, 2.12, 2.12, 2.12]}, "guest's Bader charge, e": -1.58, "guest's Bader volume, Å³": 11.4, "quanta of the guest's vibrations, meV": [63, 63, 69], "relaxation volume, Å³": -2.3, "strain energy of the fixed cell, eV": 0.0, "atoms around the guest (x y z from it, Å)": "Ti 0.00 0.00 -2.04; Ti -0.01 -2.12 0.13; Ti -2.12 -0.01 0.13; Ti 2.12 0.01 0.13; Ti 0.01 2.12 0.13; C -0.53 -0.53 2.59; C 0.53 0.53 2.59; C -2.17 0.00 -2.00; C 0.00 -2.17 -2.00; C 0.00 2.17 -2.00; C 2.17 0.00 -2.00; C 2.14 -2.14 0.18; C -2.14 2.14 0.18; C 2.15 2.15 0.17; C -2.15 -2.15 0.17; C 1.93 0.05 2.39; C 0.05 1.93 2.39; C -0.05 -1.93 2.39; C -1.93 -0.05 2.39"}}}, "notes_on_the_results": {"doubts": ["In the lowest interstitial at least one of the host's atoms has left its own site, which may take a high barrier. The values assume that such an atom stays near, though it may go off altogether and leave the guest with a vacancy. By the quicker settings, the guest in the undisturbed crystal lies about 2.7 eV higher, and would have a higher solution energy, a stronger binding to vacancies and perhaps a lower barrier, by up to that much."]}, "run_times": ["a perfect crystal, relaxed in r²SCAN in VASP, 4 runs (2 atoms): 58 to 251 s each on 32 vCPUs (AMD EPYC).", "a perfect crystal, relaxed in PBEsol in VASP, 3 runs (2 atoms): 49 to 151 s each on 32 vCPUs (AMD EPYC, Intel Xeon).", "a perfect crystal, relaxed in RPBE in VASP, 3 runs (2 atoms): 35 to 138 s each on 32 vCPUs (AMD EPYC, Intel Xeon).", "a perfect crystal, relaxed in r²SCAN+rVV10 in VASP, 3 runs (2 atoms): 68 to 262 s each on 32 vCPUs (AMD EPYC, Intel Xeon).", "a reference gas, relaxed in r²SCAN in VASP, with its vibrations, 3 runs (2 to 4 atoms): 197 to 542 s each on 16 vCPUs (AMD EPYC).", "a reference gas, relaxed in PBEsol in VASP, with its vibrations, 3 runs (2 to 4 atoms): 131 to 211 s each on 16 vCPUs (AMD EPYC).", "a reference gas, relaxed in RPBE in VASP, with its vibrations, 3 runs (2 to 4 atoms): 90 to 210 s each on 16 vCPUs (AMD EPYC).", "a reference gas, relaxed in r²SCAN+rVV10 in VASP, with its vibrations, 3 runs (2 to 4 atoms): 550 to 1,448 s each on 16 vCPUs (AMD EPYC).", "single points in r²SCAN and r²SCAN+rVV10 in VASP, with Bader charges by critic2, and r²SCAN's levels on the fine mesh, 10 runs (127 to 129 atoms): 2,370 to 7,783 s each on 32 vCPUs (AMD EPYC, Intel Xeon).", "a PBEsol single point in VASP, on the coarse mesh, 10 runs (127 to 129 atoms): 646 to 1,112 s each on 16 vCPUs (AMD EPYC, Intel Xeon).", "a RPBE single point in VASP, on the coarse mesh, 10 runs (127 to 129 atoms): 727 to 1,549 s each on 16 vCPUs (AMD EPYC, Intel Xeon).", "a search for forms and paths with the learned potential PET-OMat-S 1.0, which only proposes structures (129 atoms): 2,316 s on 8 vCPUs (AMD EPYC).", "a search for forms and paths with the learned potential PET-MAD-S 1.6, which only proposes structures (129 atoms): 2,310 s on 8 vCPUs (AMD EPYC).", "the choice of the next runs, with any further paths from the learned potential PET-OMat-S 1.0, 29 runs: 4 to 271 s each on 4 vCPUs (AMD EPYC, Intel Xeon).", "a r²SCAN single point in VASP, to screen a proposed structure, 91 runs (127 to 129 atoms): 460 to 1,402 s each on 16 vCPUs (AMD EPYC, Intel Xeon).", "a r²SCAN relaxation in VASP, with the guest's force constants, 8 runs (128 to 129 atoms): 1,738 to 10,789 s each on 32 vCPUs (AMD EPYC, Intel Xeon).", "a r²SCAN search for a saddle in VASP, with the guest's force constants and a descent to its ends, 9 runs (129 atoms): 2,879 to 14,648 s each on 32 vCPUs (AMD EPYC, Intel Xeon).", "a r²SCAN search for a saddle in VASP, from an elastic band, with the guest's force constants and a descent to its ends, 2 runs (129 atoms): 9,230 to 12,759 s each on 32 vCPUs (Intel Xeon).", "PBEsol single points in VASP, with and without spin, 4 runs (128 to 129 atoms): 1,271 to 1,670 s each on 16 vCPUs (AMD EPYC, Intel Xeon).", "a search for single sites' forms with the learned potential PET-MAD-S 1.6, which only proposes structures, 2 runs (127 atoms): 496 to 520 s each on 4 vCPUs (AMD EPYC).", "a search for single sites' forms with the learned potential PET-OMat-S 1.0, which only proposes structures, 2 runs (127 atoms): 304 to 370 s each on 4 vCPUs (AMD EPYC).", "a r²SCAN relaxation in VASP, 2 runs (127 atoms): 1,000 to 1,546 s each on 32 vCPUs (AMD EPYC, Intel Xeon).", "a search for the guest's forms at a vacancy with the learned potential PET-OMat-S 1.0, which only proposes structures, 4 runs (128 atoms): 124 to 154 s each on 8 vCPUs (AMD EPYC, Intel Xeon).", "a search for the guest's forms at a vacancy with the learned potential PET-MAD-S 1.6, which only proposes structures, 2 runs (128 atoms): 132 to 210 s each on 8 vCPUs (AMD EPYC, Intel Xeon)."]}